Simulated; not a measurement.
{"title": "N dissolved in CuAl₂, between its sites and at its vacancies", "series": ["Light impurities in CuAl₂, at Al vacancies", "Light impurities in CuAl₂, at Cu vacancies", "Light impurities in CuAl₂, between the sites", "N in intermetallic compounds, at vacancies", "N in intermetallic compounds, between the sites"], "method": "Plane-wave PAW DFT in VASP 6.6.1, in a neutral periodic cell of the ideal crystal, of fixed size, with no spin–orbit coupling. The supercells have no spin, though PBEsol tested the guest's main structures for a moment. The learned potentials PET-MAD-S 1.6 and PET-OMat-S 1.0 proposed structures and shaped the optimiser's steps, and give none of the values. r²SCAN relaxed them with quicker settings: a coarse 2×2×2 k-mesh, a smearing of 0.2 eV, a cutoff of 400 eV, and softer PAW datasets, some with fewer semicore shells. Those also gave the guest's force constants, by central differences with the host held still. Its final energies are single points at 500 eV, with the recommended or harder datasets, on a 5×5×5 mesh in the coarse mesh's density (Harris's energy), extrapolated from a smearing of 0.1 eV to none. For those each structure was given any symmetry that it had within 0.1 Å, and stretched to those datasets' lattice, which was relaxed at 800 eV. r²SCAN+rVV10, PBEsol and RPBE gave single points at those structures on the coarse mesh, stretched to each one's own lattice (for r²SCAN+rVV10 only to first order, by the pressure), and take r²SCAN's correction for the mesh and its force constants. Each relaxed its own gases and elements.", "search": "Each potential relaxed the guest from starts all over the crystal and within 2.8 Å of each vacancy, and shook the lowest forms. Forms with a neighbour of another element in the vacancy, and the guest at that neighbour's site, were also sought. r²SCAN screened the unlike low ones by single points, and relaxed the likeliest. A lower form can be missed, and the guest meets no other defect or guest. Twenty random cases were searched again, harder and from another seed but with the same potentials. They gave no lower interstitial, and one trap that was 0.04 eV lower. ", "definitions": "A solution energy is that of putting one guest atom in the crystal, in the lowest form found, and is positive where that costs energy. It's static unless it has the zero-point energies, of the guest and the gas alone. At a vacancy the guest may take the empty site or lie beside it, and the removed atom joins its own pure element (face-centred cubic Al; face-centred cubic Cu), so those energies are lower in a crystal that is poor in that element, and the sites are not for one equilibrium. A binding energy is that gained when an interstitial guest meets a vacancy that is already there. A solubility is the guests per host atom in equilibrium with 1 bar of each named gas, for an ideal gas and guests that don't meet. Above about −2 it only says how far the guest's activity must fall for the solution to be dilute, and any compound that the guest forms with the host would cap it. Values at a temperature count the guest's own harmonic vibrations and its equivalent places, but not the host's vibrations, expansion, melting or changes of phase, which can be worth a decade or two. A relaxation volume is the defect's swelling of the crystal at a fixed shape: the rise in the cell's pressure times its volume, over the bulk modulus for an even scaling of the perfect crystal. A free crystal's can differ much where the crystal is anisotropic or its atoms shift under pressure, and a small one even in sign. The strain energy is roughly what the even swelling would release, and hasn't been taken off.", "known_errors": "We found no sound measurement for this sort of guest and host, so these values are unchecked. In tests, a still finer mesh moved solution and binding energies by up to 0.07 eV (6%) in eight cases, harder datasets at 600 eV by up to 0.04 eV (1%) in six, and a self-consistent density moved five solution energies by up to 0.03 eV (1%). Seventeen metals' vacancies were within 3% of a second program's. The fine mesh's own correction can be 0.6 eV (20 to 60%), so the other methods, which borrow it, aren't wholly independent. The cell's size wasn't tested. Relaxation volumes come from the coarse mesh, and were up to 12% off for five interstitials, and probably about 20% for copper's vacancy, though one doubtful test gave 50%.", "host": {"name": "CuAl₂", "structure": "the θ phase", "space_group": "I4/mcm (140)", "r²SCAN lattice constants, Å": [5.994, 5.994, 4.793], "r²SCAN bulk modulus, under a uniform stretch with no relaxation, GPa": 113, "supercell": "96 sites, about 12 Å or more from their images", "formation energy, eV per atom": {"r²SCAN": -0.16, "r²SCAN+rVV10": -0.15, "PBEsol": -0.17, "RPBE": -0.15}, "r²SCAN mean Bader charges, e": {"Cu": -2.06, "Al": 1.03}}, "forms": {"as an interstitial": {"solution energy, eV": {"from N₂ gas": {"static": {"r²SCAN": -1.46, "r²SCAN+rVV10": -1.56, "PBEsol": -1.29, "RPBE": -0.8}, "with zero-point energies": {"r²SCAN": -1.44, "r²SCAN+rVV10": -1.53, "PBEsol": -1.25, "RPBE": -0.77}}, "from NH₃, leaving H₂": {"static": {"r²SCAN": -0.47, "r²SCAN+rVV10": -0.56, "PBEsol": -0.06, "RPBE": 0.02}, "with zero-point energies": {"r²SCAN": -0.89, "r²SCAN+rVV10": -0.98, "PBEsol": -0.46, "RPBE": -0.38}}}, "agreement": "r²SCAN, r²SCAN+rVV10, PBEsol and RPBE put the static solution energy from N₂ gas from -1.56 to -0.80 eV, a spread of 52% of r²SCAN's value.", "log₁₀ of the solubility in this form": {"under N₂": {"100 °C": {"r²SCAN": 14.7, "r²SCAN+rVV10": 15.9, "PBEsol": 12.2, "RPBE": 5.6}, "400 °C": {"r²SCAN": 5.9, "r²SCAN+rVV10": 6.6, "PBEsol": 4.5, "RPBE": 0.9}, "800 °C": {"r²SCAN": 1.9, "r²SCAN+rVV10": 2.3, "PBEsol": 1.0, "RPBE": -1.3}}, "under NH₃ and H₂": {"100 °C": {"r²SCAN": 11.4, "r²SCAN+rVV10": 12.6, "PBEsol": 5.7, "RPBE": 4.5}, "400 °C": {"r²SCAN": 6.6, "r²SCAN+rVV10": 7.3, "PBEsol": 3.4, "RPBE": 2.8}, "800 °C": {"r²SCAN": 4.6, "r²SCAN+rVV10": 5.0, "PBEsol": 2.6, "RPBE": 2.2}}}, "r²SCAN's lowest form": {"form": "The guest lies 1.81 Å from the nearest site, which is one of Al.", "guest's nearest atoms' distances, Å": {"Al": [1.89, 1.89, 1.89, 1.89]}, "guest's Bader charge, e": -2.42, "guest's Bader volume, Å³": 15.5, "quanta of the guest's vibrations, meV": [68, 68, 74], "relaxation volume, Å³": 6.4, "strain energy of the fixed cell, eV": 0.01, "atoms around the guest (x y z from it, Å)": "Al 1.06 -1.06 1.15; Al -1.06 1.06 1.15; Al -1.06 -1.06 -1.15; Al 1.06 1.06 -1.15; Cu 3.10 0.00 0.00; Cu -3.10 0.00 0.00; Cu 0.00 3.10 0.00; Cu 0.00 -3.10 0.00; Al 2.14 2.14 1.25; Al -2.14 -2.14 1.25; Al 2.14 -2.14 -1.25; Al -2.14 2.14 -1.25"}}, "at the Al vacancy": {"lone vacancy's formation energy, eV": {"r²SCAN": 1.35, "r²SCAN+rVV10": 1.43, "PBEsol": 1.52, "RPBE": 1.31}, "solution energy, with the making of the vacancy, eV": {"from N₂ gas": {"static": {"r²SCAN": -0.36, "r²SCAN+rVV10": -0.37, "PBEsol": -0.01, "RPBE": 0.28}, "with zero-point energies": {"r²SCAN": -0.33, "r²SCAN+rVV10": -0.35, "PBEsol": 0.02, "RPBE": 0.31}}, "from NH₃, leaving H₂": {"static": {"r²SCAN": 0.63, "r²SCAN+rVV10": 0.62, "PBEsol": 1.22, "RPBE": 1.1}, "with zero-point energies": {"r²SCAN": 0.22, "r²SCAN+rVV10": 0.21, "PBEsol": 0.82, "RPBE": 0.7}}}, "binding energy, eV": {"static": {"r²SCAN": 0.25, "r²SCAN+rVV10": 0.24, "PBEsol": 0.24, "RPBE": 0.23}, "with zero-point energies": {"r²SCAN": 0.25, "r²SCAN+rVV10": 0.24, "PBEsol": 0.24, "RPBE": 0.23}}, "agreement": "r²SCAN, r²SCAN+rVV10, PBEsol and RPBE put the static binding energy from 0.23 to 0.25 eV, a spread of 8% of r²SCAN's value.", "log₁₀ of the vacancies per host atom that would trap half of the guests": {"100 °C": {"r²SCAN": -4.1, "r²SCAN+rVV10": -4.1, "PBEsol": -4.0, "RPBE": -3.9}, "400 °C": {"r²SCAN": -2.6, "r²SCAN+rVV10": -2.6, "PBEsol": -2.6, "RPBE": -2.5}, "800 °C": {"r²SCAN": -1.9, "r²SCAN+rVV10": -1.9, "PBEsol": -1.9, "RPBE": -1.9}}, "in r²SCAN": {"form": "The guest lies 1.7 Å from the nearest site, which is one of Al. Site with no atom of its own within 0.7 Å: Al (3.0 Å from the guest).", "guest's nearest atoms' distances, Å": {"Al": [1.87, 1.89, 1.89, 1.9]}, "guest's Bader charge, e": -2.42, "guest's Bader volume, Å³": 16.1, "quanta of the guest's vibrations, meV": [67, 67, 76], "relaxation volume, Å³": 2.5, "strain energy of the fixed cell, eV": 0.0, "atoms around the guest (x y z from it, Å)": "Al -1.10 1.10 1.04; Al -0.98 -1.11 -1.16; Al 1.11 0.98 -1.16; Al 1.07 -1.07 1.16; Cu -3.07 -0.19 0.02; Cu 0.19 3.07 0.02; Cu 0.10 -3.16 0.01; Cu 3.16 -0.10 0.01; Al -2.04 -2.25 1.26; Al 2.25 2.04 1.26; Al 2.21 -2.21 -1.21"}}, "at the Cu vacancy": {"lone vacancy's formation energy, eV": {"r²SCAN": 1.16, "r²SCAN+rVV10": 1.17, "PBEsol": 1.15, "RPBE": 1.02}, "solution energy, with the making of the vacancy, eV": {"from N₂ gas": {"static": {"r²SCAN": -0.55, "r²SCAN+rVV10": -0.63, "PBEsol": -0.34, "RPBE": 0.02}, "with zero-point energies": {"r²SCAN": -0.52, "r²SCAN+rVV10": -0.61, "PBEsol": -0.31, "RPBE": 0.05}}, "from NH₃, leaving H₂": {"static": {"r²SCAN": 0.44, "r²SCAN+rVV10": 0.36, "PBEsol": 0.89, "RPBE": 0.84}, "with zero-point energies": {"r²SCAN": 0.02, "r²SCAN+rVV10": -0.05, "PBEsol": 0.48, "RPBE": 0.44}}}, "binding energy, eV": {"static": {"r²SCAN": 0.25, "r²SCAN+rVV10": 0.24, "PBEsol": 0.21, "RPBE": 0.2}, "with zero-point energies": {"r²SCAN": 0.25, "r²SCAN+rVV10": 0.25, "PBEsol": 0.21, "RPBE": 0.2}}, "agreement": "r²SCAN, r²SCAN+rVV10, PBEsol and RPBE put the static binding energy from 0.20 to 0.25 eV, a spread of 20% of r²SCAN's value.", "log₁₀ of the vacancies per host atom that would trap half of the guests": {"100 °C": {"r²SCAN": -4.5, "r²SCAN+rVV10": -4.4, "PBEsol": -4.0, "RPBE": -3.8}, "400 °C": {"r²SCAN": -3.0, "r²SCAN+rVV10": -2.9, "PBEsol": -2.7, "RPBE": -2.6}, "800 °C": {"r²SCAN": -2.3, "r²SCAN+rVV10": -2.2, "PBEsol": -2.1, "RPBE": -2.0}}, "in r²SCAN": {"form": "The guest lies 1.72 Å from the nearest site, which is one of Al. Site with no atom of its own within 0.7 Å: Cu (2.8 Å from the guest).", "guest's nearest atoms' distances, Å": {"Al": [1.87, 1.87, 1.91, 1.91]}, "guest's Bader charge, e": -2.44, "guest's Bader volume, Å³": 16.1, "quanta of the guest's vibrations, meV": [64, 67, 77], "relaxation volume, Å³": 0.2, "strain energy of the fixed cell, eV": 0.0, "atoms around the guest (x y z from it, Å)": "Al -0.99 -1.10 -1.15; Al -0.99 1.10 1.15; Al 1.16 1.01 -1.13; Al 1.16 -1.01 1.13; Cu 0.18 3.09 0.00; Cu 0.18 -3.09 0.00; Al -1.98 2.17 -1.30; Al -1.98 -2.17 1.30; Cu 3.23 0.00 0.00; Al 2.30 -2.12 -1.22; Al 2.30 2.12 1.22"}}}, "run_times": ["a perfect crystal, relaxed in r²SCAN in VASP, 4 runs (1 to 6 atoms): 50 to 1,471 s each on 32 vCPUs (AMD EPYC, Intel Xeon).", "a perfect crystal, relaxed in PBEsol in VASP, 3 runs (1 to 6 atoms): 27 to 657 s each on 32 vCPUs (AMD EPYC).", "a perfect crystal, relaxed in RPBE in VASP, 3 runs (1 to 6 atoms): 27 to 984 s each on 32 vCPUs (AMD EPYC, Intel Xeon).", "a perfect crystal, relaxed in r²SCAN+rVV10 in VASP, 3 runs (1 to 6 atoms): 52 to 1,586 s each on 32 vCPUs (AMD EPYC, Intel Xeon).", "a reference gas, relaxed in r²SCAN in VASP, with its vibrations, 3 runs (2 to 4 atoms): 197 to 542 s each on 16 vCPUs (AMD EPYC).", "a reference gas, relaxed in PBEsol in VASP, with its vibrations, 3 runs (2 to 4 atoms): 131 to 211 s each on 16 vCPUs (AMD EPYC).", "a reference gas, relaxed in RPBE in VASP, with its vibrations, 3 runs (2 to 4 atoms): 90 to 210 s each on 16 vCPUs (AMD EPYC).", "a reference gas, relaxed in r²SCAN+rVV10 in VASP, with its vibrations, 3 runs (2 to 4 atoms): 550 to 1,448 s each on 16 vCPUs (AMD EPYC).", "single points in r²SCAN and r²SCAN+rVV10 in VASP, with Bader charges by critic2, and r²SCAN's levels on the fine mesh, 8 runs (95 to 97 atoms): 1,627 to 4,815 s each on 32 vCPUs (AMD EPYC, Intel Xeon).", "a PBEsol single point in VASP, on the coarse mesh, 8 runs (95 to 97 atoms): 329 to 507 s each on 16 vCPUs (AMD EPYC, Intel Xeon).", "a RPBE single point in VASP, on the coarse mesh, 8 runs (95 to 97 atoms): 498 to 704 s each on 16 vCPUs (AMD EPYC, Intel Xeon).", "a search for forms and paths with the learned potential PET-MAD-S 1.6, which only proposes structures (97 atoms): 746 s on 8 vCPUs (AMD EPYC).", "a search for forms and paths with the learned potential PET-OMat-S 1.0, which only proposes structures (97 atoms): 323 s on 8 vCPUs (AMD EPYC).", "the choice of the next runs, with any further paths from the learned potential PET-MAD-S 1.6, 4 runs: 1 to 2 s each on 4 vCPUs (AMD EPYC).", "a r²SCAN single point in VASP, to screen a proposed structure, 18 runs (95 to 97 atoms): 336 to 1,246 s each on 16 vCPUs (AMD EPYC, Intel Xeon).", "a r²SCAN relaxation in VASP, with the guest's force constants, 5 runs (96 to 97 atoms): 1,342 to 1,804 s each on 32 vCPUs (AMD EPYC, Intel Xeon).", "a r²SCAN search for a saddle in VASP, with the guest's force constants and a descent to its ends, 2 runs (97 atoms): 5,221 to 6,305 s each on 32 vCPUs (AMD EPYC).", "PBEsol single points in VASP, with and without spin, 4 runs (96 to 97 atoms): 962 to 1,340 s each on 16 vCPUs (AMD EPYC).", "a search for single sites' forms with the learned potential PET-MAD-S 1.6, which only proposes structures, 2 runs (95 atoms): 163 to 310 s each on 4 vCPUs (AMD EPYC).", "a search for single sites' forms with the learned potential PET-OMat-S 1.0, which only proposes structures, 2 runs (95 atoms): 153 to 224 s each on 4 vCPUs (AMD EPYC).", "a r²SCAN relaxation in VASP, 2 runs (95 atoms): 719 to 794 s each on 32 vCPUs (AMD EPYC, Intel Xeon).", "a search for the guest's forms at a vacancy with the learned potential PET-MAD-S 1.6, which only proposes structures, 4 runs (96 atoms): 110 to 270 s each on 8 vCPUs (AMD EPYC, Intel Xeon).", "a search for the guest's forms at a vacancy with the learned potential PET-OMat-S 1.0, which only proposes structures, 2 runs (96 atoms): 216 to 217 s each on 8 vCPUs (AMD EPYC)."]}